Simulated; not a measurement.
{"material": "Fm-3m RbH(100) on P6₃/mmc CuScO₂(10-10)", "family": "junctions of semiconductors and insulators", "design": {"substrate": "CuScO2", "film": "RbH", "fit": 1}, "method": "One abrupt interface between two stoichiometric slabs in vacuum, at 0 K, with the film strained to the substrate. Indices are on the axes of each space group's standard setting. Each crystal was relaxed beforehand in r²SCAN+rVV10 in VASP. The learned potential PET-MAD ranked its faces and endings, and with D3 chose the arrangement, and but for magnetic metals and some other magnets set the film's thinning and inner displacements and each slab's far face, which DFT holds as they are. r²SCAN+rVV10 in our DFT code (PAW, 480 eV, dipole correction) relaxed up to 6 Å on each side of the interface, and the same atoms of each slab alone, for up to three pairs of endings. The values are those of the pair with the highest work of separation less the cost of its two cuts, which is the potential's less what the bare slabs gain in DFT. Band edges are those of the unstrained bulk crystals in HSE06, plus any spin–orbit shift from r²SCAN in VASP, lined up by the atoms' potentials in each slab's middle, and followed to the interface along any field there.", "check_against_measurements": {"summary": "The valence offsets were compared with published measurements on 103 pairs, whatever face was measured, and the conduction offsets on 40, many of them derived from measured gaps. They were 0.91 and 0.93 eV off (root mean square). Half of the valence offsets were within 0.38 eV, but 19 missed by over 1 eV, and the worst by 3.9 eV. Sorted afterwards, those with a face that is said to be made neutral by a partly filled plane, or with a warning of a field, did no better than predicting no change, and those with a gap of over 6 eV were about 1.2 eV off. The work and the dipole are unchecked. About a fifth of the library was added after this comparison: most of its magnets, ordered alloys and semimetals, every crystal of over 24 atoms, and those with Pr, Nd or a noble gas.", "properties": {"valence offset": {"bar": "missed, with a mean error in a change of 0.92 eV, against a bar of 0.35 and 1.76 for predicting no change", "least_change_taken_as_resolved": "0.95 eV"}, "conduction offset": {"bar": "missed, with a mean error in a change of 0.70 eV, against a bar of 0.35 and 1.42 for predicting no change", "least_change_taken_as_resolved": "0.95 eV"}}}, "known_limit": "Our DFT code often warns that a k-mesh, which is shifted off Γ, lacks the crystal's symmetry. For 107 bulk crystals with that warning, the HSE06 gaps were within 0.1 eV of VASP's. Its effect on the slabs is untested.", "warnings": ["Nothing tests how far the two crystals would react in time, or whether this interface could be grown. Other faces, endings or oxygen contents can give very different values."], "caution": "Some of these results are doubtful; see the notes after them.", "substrate": {"formula": "CuScO2", "space_group": "P6_3/mmc", "lattice_lengths_A": [3.212, 3.212, 11.378], "face": "(10-10)", "cells_in_the_ending": 1, "outer_planes_before_relaxing": "CuO₂, Sc₂ at 0.9 Å, CuO₂ at 1.9 Å, CuO₂ at 2.8 Å", "on_the_relaxed_bare_face": "each element's outermost atom lies at a depth of 0.0 Å for O, 0.1 Å for Cu and 0.9 Å for Sc", "hse06_gap_eV": 3.65, "r2scan_rvv10_gap_without_spin_orbit_coupling_eV": 2.55, "spin_orbit_coupling_included": true, "bare_ionisation_energy_eV": 5.73, "bare_electron_affinity_eV": 2.08}, "film": {"formula": "RbH", "space_group": "Fm-3m", "lattice_lengths_A": [5.961, 5.961, 5.961], "face": "(100)", "cells_in_the_ending": 1, "outer_planes_before_relaxing": "RbH, RbH at 3.0 Å", "on_the_relaxed_bare_face": "each element's outermost atom lies at a depth of 0.0 Å for Rb and 0.1 Å for H", "note": "The lattice lengths are the unstrained crystal's, and the bare levels the strained film's.", "hse06_gap_eV": 3.9, "r2scan_rvv10_gap_without_spin_orbit_coupling_eV": 3.24, "spin_orbit_coupling_included": true, "bare_ionisation_energy_eV": 4.04, "bare_electron_affinity_eV": 0.14}, "fit": "6 cells of RbH(100) on 3 of CuScO₂(10-10), with [03-1] along [1-210], in 109.6 Å² and 252 atoms; the film is strained by +4.4% and −1.5% in the plane and −0.2% along its normal", "values": {"valence_offset_eV": 0.01, "conduction_offset_eV": 0.26, "work_of_separation_J_per_m2": 0.39, "shortest_distance_across_A": 1.59, "interface_dipole_eV": -1.68, "alignment": "between types I and II, as the two valence edges are nearly level"}, "standard_errors": {}, "definitions": {"valence_offset_eV": "The film's valence edge less the substrate's.", "conduction_offset_eV": "The film's conduction edge less the substrate's.", "work_of_separation_J_per_m2": "The energy to part the interface into two relaxed slabs, with the film still strained.", "shortest_distance_across_A": "The shortest distance between an atom of the substrate and one of the film.", "interface_dipole_eV": "How far joining raises the film's levels against the substrate's, from where a common vacuum level puts them."}, "search": ["the learned potential PET-MAD, with D3's dispersion, relaxed 32 placings, and has a work of separation of 0.49 J/m² for this one", "CuScO₂ ends, before relaxing and in one cell of its face, in CuO₂, Sc₂ at 0.9 Å, CuO₂ at 1.9 Å, CuO₂ at 2.8 Å", "RbH ends, before relaxing and in one cell of its face, in RbH, RbH at 3.0 Å"], "other_endings": [], "bonding": "shortest distance across 1.59 Å (H–Cu, the film's atom first); contacts within 1.17 times their covalent radii and 0.7 Å of both atoms' shortest: H–Cu 0.9 per nm² at 1.59 Å, H–Sc 0.9 per nm² at 2.03 Å, Rb–O 4.6 per nm² at 2.79–3.16 Å, Rb–Cu 2.7 per nm² at 3.11–4.05 Å, Rb–Sc 2.7 per nm² at 3.75–4.39 Å", "structure": {"cell_A": [[-9.636, 0.0, 0.0], [-3.212, -11.378, 0.0], [0.0, 0.0, 51.84]], "symbols": "Cu O O Sc Sc Cu O O Cu O O Sc Sc Cu O O Cu O O Sc Sc Cu O O Cu O O Sc Sc Cu O O Cu O O Sc Sc Cu O O Cu O O Sc Sc Cu O O Cu O O Sc Sc Cu O O Cu O O Sc Sc Cu O O Cu O O Sc Sc Cu O O Cu O O Sc Sc Cu O O Cu O O Sc Sc Cu O O Cu O O Sc Sc Cu O O Cu O O Sc Sc Cu O O Cu O O Sc Sc Cu O O Cu O O Sc Sc Cu O O Cu O O Sc Sc Cu O O Cu O O Sc Sc Cu O O Cu O O Sc Sc Cu O O Cu O O Sc Sc Cu O O Cu O O Sc Sc Cu O O Cu O O Sc Sc Cu O O Rb H Rb H Rb H Rb H Rb H Rb H Rb H Rb H Rb H Rb H Rb H Rb H Rb H Rb H Rb H Rb H Rb H Rb H Rb H Rb H Rb H Rb H Rb H Rb H Rb H Rb H Rb H Rb H Rb H Rb H Rb H Rb H Rb H Rb H Rb H Rb H Rb H Rb H Rb H Rb H Rb H Rb H", "substrate_atoms": 168, "positions_from_the_learned_potential_A": [[-8.03, -8.54, 6.61], [-8.03, -10.35, 6.57], [-8.04, -6.72, 6.57], [-9.64, -11.17, 7.44], [-9.64, -5.9, 7.44], [-8.03, -2.85, 8.44], [-8.03, -1.02, 8.3], [-8.03, -4.67, 8.3], [-9.64, -8.53, 9.3], [-9.64, -10.36, 9.3], [-9.64, -6.71, 9.3], [-4.82, -0.05, 10.17], [-8.03, -5.63, 10.18], [-9.64, -2.84, 11.08], [-9.64, -1.03, 11.11], [-9.64, -4.66, 11.11], [-8.03, -8.53, 12.01], [-8.03, -10.36, 12.01], [-8.03, -6.71, 12.01], [-6.42, 0.0, 12.94], [-9.64, -5.69, 12.94], [-8.03, -2.84, 13.87], [-8.03, -1.02, 13.87], [-8.03, -4.67, 13.87], [-9.64, -8.53, 14.79], [-9.64, -10.36, 14.79], [-9.64, -6.71, 14.79], [-4.82, 0.0, 15.72], [-8.03, -5.69, 15.72], [-6.42, -2.84, 16.65], [-6.42, -1.02, 16.65], [-6.42, -4.67, 16.65], [-8.03, -8.53, 17.58], [-8.03, -10.36, 17.58], [-8.03, -6.71, 17.58], [-6.42, 0.0, 18.5], [-9.64, -5.69, 18.5], [-8.03, -2.84, 19.43], [-8.03, -1.02, 19.43], [-8.03, -4.67, 19.43], [-9.62, -8.54, 20.36], [-9.62, -10.35, 20.35], [-9.63, -6.72, 20.34], [-8.04, -11.36, 21.28], [-8.03, -5.74, 21.26], [-6.47, -2.8, 22.12], [-6.41, -0.99, 22.21], [-6.43, -4.63, 22.16], [-7.97, -8.54, 23.04], [-7.96, -10.37, 23.17], [-8.02, -6.71, 23.18], [-6.35, -0.09, 24.21], [-9.67, -5.55, 23.94], [-8.24, -2.84, 24.6], [-8.03, -1.05, 24.89], [-8.11, -4.65, 24.89], [-4.82, -8.54, 6.61], [-4.82, -10.35, 6.57], [-4.83, -6.72, 6.57], [-6.42, -11.17, 7.44], [-6.43, -5.9, 7.44], [-4.82, -2.85, 8.44], [-4.81, -1.02, 8.3], [-4.82, -4.67, 8.3], [-6.42, -8.53, 9.3], [-6.42, -10.36, 9.3], [-6.43, -6.71, 9.3], [-1.61, -0.05, 10.17], [-4.82, -5.63, 10.18], [-6.42, -2.84, 11.08], [-6.42, -1.03, 11.11], [-6.43, -4.66, 11.11], [-4.82, -8.53, 12.01], [-4.82, -10.36, 12.01], [-4.82, -6.71, 12.01], [-3.21, 0.0, 12.94], [-6.42, -5.69, 12.94], [-4.82, -2.84, 13.87], [-4.82, -1.02, 13.87], [-4.82, -4.67, 13.87], [-6.42, -8.53, 14.79], [-6.42, -10.36, 14.79], [-6.42, -6.71, 14.79], [-1.61, 0.0, 15.72], [-4.82, -5.69, 15.72], [-3.21, -2.84, 16.65], [-3.21, -1.02, 16.65], [-3.21, -4.67, 16.65], [-4.82, -8.53, 17.58], [-4.82, -10.36, 17.58], [-4.82, -6.71, 17.58], [-3.21, 0.0, 18.5], [-6.42, -5.69, 18.5], [-4.82, -2.84, 19.43], [-4.82, -1.02, 19.43], [-4.82, -4.67, 19.43], [-6.43, -8.53, 20.38], [-6.43, -10.35, 20.34], [-6.43, -6.71, 20.35], [-4.81, -11.29, 21.24], [-4.83, -5.73, 21.26], [-3.17, -2.84, 22.05], [-3.18, -1.03, 22.12], [-3.22, -4.66, 22.13], [-4.82, -8.52, 23.01], [-4.79, -10.36, 23.14], [-4.84, -6.68, 23.16], [-3.22, -0.23, 23.97], [-6.42, -5.41, 24.03], [-4.15, -2.86, 25.68], [-4.74, -1.14, 24.91], [-4.8, -4.68, 24.96], [-11.24, -8.54, 6.61], [-11.24, -10.35, 6.57], [-11.25, -6.72, 6.57], [-3.21, -11.17, 7.44], [-3.22, -5.9, 7.44], [-1.6, -2.85, 8.44], [-1.6, -1.02, 8.3], [-1.61, -4.67, 8.3], [-3.21, -8.53, 9.3], [-3.21, -10.36, 9.3], [-3.21, -6.71, 9.3], [-8.03, -0.05, 10.17], [-1.61, -5.63, 10.18], [-3.21, -2.84, 11.08], [-3.21, -1.03, 11.11], [-3.21, -4.66, 11.11], [-11.24, -8.53, 12.01], [-11.24, -10.36, 12.01], [-11.24, -6.71, 12.01], [-9.64, 0.0, 12.94], [-3.21, -5.69, 12.94], [-1.61, -2.84, 13.87], [-1.61, -1.02, 13.87], [-1.61, -4.67, 13.87], [-3.21, -8.53, 14.79], [-3.21, -10.36, 14.79], [-3.21, -6.71, 14.79], [-8.03, 0.0, 15.72], [-11.24, -5.69, 15.72], [-9.64, -2.84, 16.65], [-9.64, -1.02, 16.65], [-9.64, -4.67, 16.65], [-11.24, -8.53, 17.58], [-11.24, -10.36, 17.58], [-11.24, -6.71, 17.58], [-9.64, 0.0, 18.5], [-3.21, -5.69, 18.5], [-1.61, -2.84, 19.43], [-1.61, -1.02, 19.43], [-1.61, -4.67, 19.43], [-3.21, -8.54, 20.37], [-3.19, -10.35, 20.34], [-3.23, -6.72, 20.34], [-11.2, -11.33, 21.29], [-11.26, -5.76, 21.24], [-9.62, -2.86, 22.12], [-9.63, -1.04, 22.11], [-9.65, -4.69, 22.13], [-11.3, -8.54, 23.05], [-11.27, -10.36, 23.17], [-11.28, -6.7, 23.14], [-9.61, -0.22, 23.93], [-3.24, -5.46, 23.97], [-1.6, -2.82, 24.81], [-1.58, -1.0, 24.92], [-1.6, -4.65, 24.89], [-6.47, -2.43, 45.27], [-7.28, -5.28, 45.2], [-7.26, -5.27, 42.3], [-6.47, -2.43, 42.31], [-6.47, -2.43, 39.33], [-7.27, -5.28, 39.33], [-7.27, -5.28, 36.35], [-6.47, -2.43, 36.35], [-6.47, -2.43, 33.38], [-7.27, -5.28, 33.38], [-7.29, -5.35, 30.44], [-6.43, -2.44, 30.41], [-6.75, -2.5, 27.3], [-7.11, -5.56, 27.76], [-10.22, -4.33, 45.27], [-11.03, -7.18, 45.2], [-11.01, -7.16, 42.3], [-10.22, -4.32, 42.31], [-10.22, -4.33, 39.33], [-11.02, -7.17, 39.33], [-11.02, -7.17, 36.35], [-10.22, -4.33, 36.35], [-10.22, -4.33, 33.38], [-11.02, -7.17, 33.38], [-10.98, -7.19, 30.3], [-10.3, -4.32, 30.45], [-9.89, -4.43, 27.4], [-10.95, -7.21, 27.42], [-4.33, -6.23, 45.27], [-5.14, -9.07, 45.2], [-5.12, -9.06, 42.3], [-4.33, -6.22, 42.31], [-4.33, -6.22, 39.33], [-5.13, -9.07, 39.33], [-5.13, -9.07, 36.35], [-4.33, -6.22, 36.35], [-4.33, -6.22, 33.38], [-5.13, -9.07, 33.38], [-5.17, -9.01, 30.3], [-4.3, -6.18, 30.44], [-4.31, -6.11, 27.42], [-5.22, -9.12, 27.39], [-8.08, -8.12, 45.27], [-8.88, -10.97, 45.2], [-8.87, -10.96, 42.3], [-8.08, -8.12, 42.31], [-8.08, -8.12, 39.33], [-8.88, -10.96, 39.33], [-8.88, -10.96, 36.35], [-8.08, -8.12, 36.35], [-8.08, -8.12, 33.38], [-8.88, -10.96, 33.38], [-8.96, -10.96, 30.48], [-8.1, -8.24, 30.44], [-8.03, -8.19, 26.93], [-9.54, -10.23, 25.81], [-11.82, -10.02, 45.27], [-9.42, -1.49, 45.2], [-9.4, -1.47, 42.3], [-11.82, -10.01, 42.31], [-11.82, -10.02, 39.33], [-9.41, -1.48, 39.33], [-9.41, -1.48, 36.35], [-11.82, -10.02, 36.35], [-11.82, -10.02, 33.38], [-9.41, -1.48, 33.38], [-9.41, -1.49, 30.55], [-11.82, -10.02, 30.38], [-11.96, -10.0, 27.1], [-9.32, -1.51, 27.92], [-2.72, -0.54, 45.27], [-3.53, -3.38, 45.2], [-3.51, -3.37, 42.3], [-2.72, -0.53, 42.31], [-2.72, -0.53, 39.33], [-3.52, -3.38, 39.33], [-3.52, -3.38, 36.35], [-2.72, -0.53, 36.35], [-2.72, -0.53, 33.38], [-3.52, -3.38, 33.38], [-3.55, -3.38, 30.34], [-2.86, -0.52, 30.47], [-2.33, -0.67, 27.56], [-3.64, -3.18, 27.14]], "relaxed_positions_A": [[-8.03, -8.54, 6.61], [-8.03, -10.35, 6.57], [-8.04, -6.72, 6.57], [-9.64, -11.17, 7.44], [-9.64, -5.9, 7.44], [-8.03, -2.85, 8.44], [-8.03, -1.02, 8.3], [-8.03, -4.67, 8.3], [-9.64, -8.53, 9.3], [-9.64, -10.36, 9.3], [-9.64, -6.71, 9.3], [-4.82, -0.05, 10.17], [-8.03, -5.63, 10.18], [-9.64, -2.84, 11.08], [-9.64, -1.03, 11.11], [-9.64, -4.66, 11.11], [-8.03, -8.53, 12.01], [-8.03, -10.36, 12.01], [-8.03, -6.71, 12.01], [-6.42, 0.0, 12.94], [-9.64, -5.69, 12.94], [-8.03, -2.84, 13.87], [-8.03, -1.02, 13.87], [-8.03, -4.67, 13.87], [-9.64, -8.53, 14.79], [-9.64, -10.36, 14.79], [-9.64, -6.71, 14.79], [-4.82, 0.0, 15.72], [-8.03, -5.69, 15.72], [-6.42, -2.84, 16.65], [-6.42, -1.02, 16.65], [-6.42, -4.67, 16.65], [-8.03, -8.53, 17.58], [-8.03, -10.36, 17.58], [-8.03, -6.71, 17.58], [-6.42, 0.0, 18.5], [-9.64, -5.69, 18.5], [-8.03, -2.84, 19.43], [-8.03, -1.02, 19.43], [-8.03, -4.67, 19.43], [-9.63, -8.54, 20.35], [-9.63, -10.35, 20.34], [-9.63, -6.72, 20.34], [-8.05, -11.35, 21.29], [-8.03, -5.75, 21.27], [-6.48, -2.81, 22.11], [-6.42, -0.99, 22.19], [-6.43, -4.63, 22.15], [-7.97, -8.54, 23.05], [-7.97, -10.36, 23.16], [-8.02, -6.71, 23.18], [-6.35, -0.09, 24.2], [-9.67, -5.55, 23.95], [-8.23, -2.83, 24.61], [-8.03, -1.04, 24.87], [-8.12, -4.63, 24.86], [-4.82, -8.54, 6.61], [-4.82, -10.35, 6.57], [-4.83, -6.72, 6.57], [-6.42, -11.17, 7.44], [-6.43, -5.9, 7.44], [-4.82, -2.85, 8.44], [-4.81, -1.02, 8.3], [-4.82, -4.67, 8.3], [-6.42, -8.53, 9.3], [-6.42, -10.36, 9.3], [-6.43, -6.71, 9.3], [-1.61, -0.05, 10.17], [-4.82, -5.63, 10.18], [-6.42, -2.84, 11.08], [-6.42, -1.03, 11.11], [-6.43, -4.66, 11.11], [-4.82, -8.53, 12.01], [-4.82, -10.36, 12.01], [-4.82, -6.71, 12.01], [-3.21, 0.0, 12.94], [-6.42, -5.69, 12.94], [-4.82, -2.84, 13.87], [-4.82, -1.02, 13.87], [-4.82, -4.67, 13.87], [-6.42, -8.53, 14.79], [-6.42, -10.36, 14.79], [-6.42, -6.71, 14.79], [-1.61, 0.0, 15.72], [-4.82, -5.69, 15.72], [-3.21, -2.84, 16.65], [-3.21, -1.02, 16.65], [-3.21, -4.67, 16.65], [-4.82, -8.53, 17.58], [-4.82, -10.36, 17.58], [-4.82, -6.71, 17.58], [-3.21, 0.0, 18.5], [-6.42, -5.69, 18.5], [-4.82, -2.84, 19.43], [-4.82, -1.02, 19.43], [-4.82, -4.67, 19.43], [-6.43, -8.53, 20.37], [-6.44, -10.34, 20.33], [-6.43, -6.72, 20.34], [-4.81, -11.28, 21.25], [-4.83, -5.74, 21.27], [-3.16, -2.84, 22.06], [-3.19, -1.03, 22.11], [-3.22, -4.66, 22.12], [-4.83, -8.52, 23.03], [-4.8, -10.35, 23.13], [-4.84, -6.69, 23.15], [-3.22, -0.23, 23.97], [-6.42, -5.41, 24.03], [-4.14, -2.84, 25.68], [-4.76, -1.15, 24.87], [-4.81, -4.69, 24.94], [-11.24, -8.54, 6.61], [-11.24, -10.35, 6.57], [-11.25, -6.72, 6.57], [-3.21, -11.17, 7.44], [-3.22, -5.9, 7.44], [-1.6, -2.85, 8.44], [-1.6, -1.02, 8.3], [-1.61, -4.67, 8.3], [-3.21, -8.53, 9.3], [-3.21, -10.36, 9.3], [-3.21, -6.71, 9.3], [-8.03, -0.05, 10.17], [-1.61, -5.63, 10.18], [-3.21, -2.84, 11.08], [-3.21, -1.03, 11.11], [-3.21, -4.66, 11.11], [-11.24, -8.53, 12.01], [-11.24, -10.36, 12.01], [-11.24, -6.71, 12.01], [-9.64, 0.0, 12.94], [-3.21, -5.69, 12.94], [-1.61, -2.84, 13.87], [-1.61, -1.02, 13.87], [-1.61, -4.67, 13.87], [-3.21, -8.53, 14.79], [-3.21, -10.36, 14.79], [-3.21, -6.71, 14.79], [-8.03, 0.0, 15.72], [-11.24, -5.69, 15.72], [-9.64, -2.84, 16.65], [-9.64, -1.02, 16.65], [-9.64, -4.67, 16.65], [-11.24, -8.53, 17.58], [-11.24, -10.36, 17.58], [-11.24, -6.71, 17.58], [-9.64, 0.0, 18.5], [-3.21, -5.69, 18.5], [-1.61, -2.84, 19.43], [-1.61, -1.02, 19.43], [-1.61, -4.67, 19.43], [-3.21, -8.53, 20.36], [-3.19, -10.34, 20.33], [-3.23, -6.72, 20.34], [-11.21, -11.33, 21.3], [-11.26, -5.77, 21.25], [-9.63, -2.86, 22.16], [-9.64, -1.04, 22.12], [-9.65, -4.68, 22.13], [-11.29, -8.54, 23.03], [-11.28, -10.35, 23.16], [-11.28, -6.71, 23.14], [-9.62, -0.21, 23.94], [-3.24, -5.45, 23.98], [-1.63, -2.81, 24.81], [-1.59, -0.98, 24.92], [-1.6, -4.64, 24.86], [-6.48, -2.45, 45.29], [-7.28, -5.3, 45.21], [-7.27, -5.28, 42.31], [-6.48, -2.44, 42.33], [-6.48, -2.44, 39.34], [-7.28, -5.29, 39.34], [-7.28, -5.29, 36.36], [-6.48, -2.44, 36.36], [-6.48, -2.44, 33.39], [-7.28, -5.29, 33.39], [-7.28, -5.34, 30.46], [-6.42, -2.42, 30.39], [-6.73, -2.51, 27.32], [-7.1, -5.48, 27.7], [-10.22, -4.34, 45.29], [-11.03, -7.19, 45.21], [-11.02, -7.18, 42.31], [-10.22, -4.34, 42.33], [-10.22, -4.34, 39.34], [-11.03, -7.19, 39.34], [-11.03, -7.19, 36.36], [-10.22, -4.34, 36.36], [-10.22, -4.34, 33.39], [-11.03, -7.19, 33.39], [-11.0, -7.19, 30.35], [-10.26, -4.34, 30.44], [-9.93, -4.4, 27.43], [-10.97, -7.17, 27.39], [-4.34, -6.24, 45.29], [-5.14, -9.09, 45.21], [-5.13, -9.07, 42.31], [-4.34, -6.24, 42.33], [-4.33, -6.24, 39.34], [-5.14, -9.08, 39.34], [-5.14, -9.08, 36.36], [-4.33, -6.24, 36.36], [-4.33, -6.24, 33.39], [-5.14, -9.08, 33.39], [-5.15, -9.03, 30.34], [-4.29, -6.21, 30.43], [-4.3, -6.11, 27.45], [-5.19, -9.1, 27.35], [-8.08, -8.14, 45.29], [-8.89, -10.98, 45.21], [-8.87, -10.97, 42.31], [-8.08, -8.13, 42.33], [-8.08, -8.13, 39.34], [-8.88, -10.98, 39.34], [-8.88, -10.98, 36.36], [-8.08, -8.13, 36.36], [-8.08, -8.13, 33.39], [-8.88, -10.98, 33.39], [-8.92, -10.98, 30.5], [-8.09, -8.23, 30.34], [-8.06, -8.12, 27.07], [-9.51, -10.24, 25.81], [-11.83, -10.03, 45.29], [-9.43, -1.5, 45.21], [-9.41, -1.49, 42.31], [-11.83, -10.03, 42.33], [-11.83, -10.03, 39.34], [-9.42, -1.5, 39.34], [-9.42, -1.5, 36.36], [-11.83, -10.03, 36.36], [-11.83, -10.03, 33.39], [-9.42, -1.5, 33.39], [-9.4, -1.5, 30.56], [-11.79, -10.02, 30.35], [-11.92, -10.0, 27.22], [-9.34, -1.51, 27.88], [-2.73, -0.55, 45.29], [-3.54, -3.4, 45.21], [-3.52, -3.39, 42.31], [-2.73, -0.55, 42.33], [-2.73, -0.55, 39.34], [-3.53, -3.39, 39.34], [-3.53, -3.39, 36.36], [-2.73, -0.55, 36.36], [-2.73, -0.55, 33.39], [-3.53, -3.39, 33.39], [-3.54, -3.38, 30.39], [-2.82, -0.52, 30.46], [-2.36, -0.63, 27.57], [-3.64, -3.16, 27.16]], "largest_force_eV_per_A": 0.022}, "notes_on_the_results": {"warnings": ["The joined cell has rearranged, moving an atom of H in RbH by 1.9 Å, and another search could end elsewhere.", "The crystals have begun to react or mix, and the values include that. These atoms have lost at least half of their shortest bonds to their own crystal, and are bonded to the other: 1 H of RbH (from Rb to Sc)."]}, "run_times": ["structure search with the learned potential PET-MAD and D3 (252 atoms): 475 s on 16 vCPUs (AMD EPYC).", "r²SCAN+rVV10 potentials and edges of a bulk crystal in our DFT code, 2 runs (2 to 8 atoms): 4 to 5 s each on 16 vCPUs (AMD EPYC).", "HSE06 band edges of a bulk crystal in our DFT code, 2 runs (2 to 8 atoms): 5 to 6 s each on 16 vCPUs (AMD EPYC).", "r²SCAN+rVV10 relaxation of a slab in our DFT code, 3 runs (84 to 252 atoms): 49 to 941 s each on 16 vCPUs (Intel Xeon).", "r²SCAN+rVV10 single point of a slab in our DFT code, 3 runs (84 to 252 atoms): 42 to 279 s each on 16 vCPUs (Intel Xeon)."]}